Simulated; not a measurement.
{"subject": "Diffusion of Si in place of Al, with one Al vacancy, along the coincidence interface of Al3Sc(111) with Ta-terminated WC-type TaN(0001)", "series": ["Vacancies, alone or with a guest, diffusing along the coincidence interface of Al3Sc(111) with Ta-terminated WC-type TaN(0001), in which the moving element changes", "Diffusion of Si in place of Al, with one Al vacancy, along interfaces of Al3Sc (L12), in which the liner or cap changes"], "method": "Plane-wave PAW r²SCAN, at a cutoff of 510 eV, with no spin–orbit coupling, zero-point energy, tunnelling or entropy. The periodic cell has 156 sites and one defect, 10.0 Å from its images. Its size is fixed, as are the atoms at its second interface, 14.3 Å away through the Al3Sc and 11.1 Å on the other side. The perfect crystal's cell has 108 sites, and meshes that are about as dense. A learned potential proposed the defect's forms and the hops between them, some of several atoms at once, from 4.5 Å into the Al3Sc, where heights are negative, to 1.0 Å beyond the interface. The guest wasn't tried on the sites of the TaN or inside that, where it may lie lower. An optimiser of ours then relaxed on r²SCAN's forces the forms that might be lowest, and the forms and saddles of the lowest routes, aiming at 0.03 eV/Å, on 4 k-points and with a Gaussian smearing of 0.25 eV. Those runs had no spin. It passed by those of the host's hops that the potential, corrected by the case's DFT results, put about 0.3 eV or more under their route's top. Hops in which atoms pass from site to site in a ring round the cell, or that take an antisite about half its width from the rest of the defect, were left out. Each relaxed hop was traced from end to end, in steps that move no atom by more than about 1 Å, so a short one may have no points but its ends and its top. No frequencies were calculated. Each energy is a single point on 27 k-points, with a search for lower electronic states, extrapolated from a smearing of 0.15 eV. There the program solves a few k-points and interpolates to the rest, and the search's trials take a coarser mesh. The other methods are such single points on r²SCAN's deciding structures, on 27 k-points, scaled to their own volume of Al3Sc: PBEsol (480 eV, lengths × 0.9961) and RPBE (480 eV, lengths × 1.0128). Lengths, charges and moments are r²SCAN's. A route is a chain of hops that carries Si on without end, at least partly along the named direction, and its migration barrier is its highest point over that defect's lowest form. A guest and its vacancy or extra atom travel together, within about half the cell's width, so routes on which they part are left out. Of the host's atoms only Al was sent from site to site, so forms and routes with antisites weren't sought, though any that turned up count. They could raise or lower the barrier. Each migration barrier counts from the lowest state in its own cell, so where the interface binds the mover it can have a higher one than the crystal and still carry more.", "known_errors": "In random cases without a gap, a second search, twice as hard and on another potential, changed the easiest direction's value by 0.03 eV on average (2% of the mean value), and by over 0.1 eV in 4 of 32, and the other direction's by 0.02 eV on average (1% of the mean value), and by over 0.1 eV in 3 of 32. In tests, mostly of metals' grain boundaries, a new search in a cell of about twice the area changed the easiest direction's value by 0.15 eV on average (8% of the mean value), and by over 0.1 eV in 7 of 12, and the other direction's by 0.13 eV on average (6% of the mean value), and by over 0.1 eV in 3 of 11. One ordered boundary or interface at 0 K isn't a real one, which is more disordered and has many routes. ", "lab_check": "This sort missed its lab check, of activation energies along wires' interfaces. Differences between liners or caps were off by 0.39 eV, or 128% of their measured size. Real liners and caps are often amorphous, and ours are crystals.", "clean_interface": {"method": "r²SCAN", "surface_cells_of_wire_and_partner": [1, 4], "angle_between_their_shortest_lattice_vectors_deg": 0.0, "wire_strain_percent": 0, "partner_principal_strains_percent": [-1.6, -1.6], "wire_thickness_A": 14.3, "partner_thickness_A": 11.1, "wire_atoms_in_a_full_layer": 12, "wire_atoms_added_at_the_interface": 0, "wires_outer_layers": [{"atoms": 12, "spacing_from_the_partners_first_layer_A": 2.37}], "pairs_across_the_interface": {"Al-N": {"shortest_A": 3.78}, "Al-Ta": {"shortest_A": 2.82, "within_3.49_A": {"pairs_per_nm2": 31.1, "mean_A": 2.85}}, "Sc-N": {"shortest_A": 4.02}, "Sc-Ta": {"shortest_A": 3.06, "within_4.08_A": {"pairs_per_nm2": 10.4, "mean_A": 3.06}}}, "work_of_separation_J_m2": 4.36, "work_of_parting_one_layer_within_the_wire_J_m2": 2.73, "found_by": "learned potentials' searches over translations and the number of the wire's formula units, with the lowest forms relaxed in r²SCAN. The orientation and termination were chosen, and the interface was kept sharp."}, "in_the_perfect_crystal": [{"defect": "Si in place of Al, with one Al vacancy", "searched": {"PET-MAD": {"starts": 30, "forms": 9, "paths": 23}, "r²SCAN": {"forms": 5, "paths": 4, "further_tops_looked_at": 4}}, "forms": [{"form": "A", "Si": {"neighbours_A": {"Sc": [2.81, 2.81, 2.84, 2.84], "Al": [2.87, 2.87, 2.9, 2.9, 2.9, 2.91, 2.92]}, "next_atom_beyond_those_A": 4.06, "Voronoi_volume_A3": 18.0, "from_the_nearest_Al_site_A": 0.01, "Bader_charge_e": -1.59}, "emptiest_Al_site_before_it_was_emptied": {"neighbours_A": {"Sc": [2.89, 2.89, 2.89, 2.89], "Al": [2.89, 2.89, 2.89, 2.89, 2.89, 2.89, 2.89, 2.89]}, "next_atom_beyond_those_A": 4.09, "Voronoi_volume_A3": 17.1}, "nearest_atom_to_that_site_now_A": 2.85, "Si_to_that_A": 2.88, "over_the_lowest_form_eV": {"r²SCAN": 0.0}}, {"form": "B", "Si": {"neighbours_A": {"Sc": [2.8, 2.81, 2.83, 2.84], "Al": [2.9, 2.9, 2.9, 2.9, 2.91, 2.91, 2.91, 2.91]}, "next_atom_beyond_those_A": 4.07, "Voronoi_volume_A3": 16.8, "from_the_nearest_Al_site_A": 0.01, "Bader_charge_e": -1.6}, "emptiest_Al_site_before_it_was_emptied": {"neighbours_A": {"Sc": [2.89, 2.89, 2.89, 2.89], "Al": [2.89, 2.89, 2.89, 2.89, 2.89, 2.89, 2.89, 2.89]}, "next_atom_beyond_those_A": 4.09, "Voronoi_volume_A3": 17.1}, "nearest_atom_to_that_site_now_A": 2.85, "Si_to_that_A": 5.79, "over_the_lowest_form_eV": {"r²SCAN": 0.16}}, {"form": "C", "Si": {"neighbours_A": {"Sc": [2.81, 2.83, 2.83, 2.83], "Al": [2.89, 2.9, 2.9, 2.91, 2.91, 2.91, 2.91, 2.92]}, "next_atom_beyond_those_A": 4.08, "Voronoi_volume_A3": 16.9, "from_the_nearest_Al_site_A": 0.0, "Bader_charge_e": -1.6}, "emptiest_Al_site_before_it_was_emptied": {"neighbours_A": {"Sc": [2.89, 2.89, 2.89, 2.89], "Al": [2.89, 2.89, 2.89, 2.89, 2.89, 2.89, 2.89, 2.89]}, "next_atom_beyond_those_A": 4.09, "Voronoi_volume_A3": 17.1}, "nearest_atom_to_that_site_now_A": 2.85, "Si_to_that_A": 5.0, "over_the_lowest_form_eV": {"r²SCAN": 0.16}}], "main_hops": [{"hop": 1, "between_forms": ["A", "A"], "atoms_that_move_A": [["Si", 2.87]], "Si_at_the_top": {"neighbours_A": {"Al": [2.47, 2.47, 2.85, 2.86], "Sc": [2.72, 2.72]}, "next_atom_beyond_those_A": 3.57, "Voronoi_volume_A3": 20.9, "Bader_charge_e": -1.7}, "top_over_its_two_ends_eV": {"r²SCAN": [1.04, 1.04]}, "top_over_the_lowest_form_eV": {"r²SCAN": 1.04}}, {"hop": 2, "between_forms": ["A", "C"], "atoms_that_move_A": [["Al", 2.82]], "Al_at_the_top": {"neighbours_A": {"Al": [2.53, 2.54, 2.91, 2.96], "Sc": [2.78, 2.78]}, "next_atom_beyond_those_A": 3.43, "Voronoi_volume_A3": 21.6, "Bader_charge_e": -0.73}, "top_over_its_two_ends_eV": {"r²SCAN": [1.05, 0.89]}, "top_over_the_lowest_form_eV": {"r²SCAN": 1.05}}, {"hop": 3, "between_forms": ["C", "B"], "atoms_that_move_A": [["Al", 2.81]], "Al_at_the_top": {"neighbours_A": {"Al": [2.54, 2.55, 2.97, 2.98], "Sc": [2.77, 2.81]}, "next_atom_beyond_those_A": 3.39, "Voronoi_volume_A3": 21.7, "Bader_charge_e": -0.7}, "top_over_its_two_ends_eV": {"r²SCAN": [1.01, 1.01]}, "top_over_the_lowest_form_eV": {"r²SCAN": 1.17}}], "lowest_route_in_any_direction": {"hops_in_a_repeat": 8, "repeat_A": 4.09, "highest_hop": 3, "migration_barrier_eV": {"r²SCAN": 1.17, "PBEsol": 1.06, "RPBE": 0.99}}}], "at_the_interface": [{"defect": "Si in place of Al, with one Al vacancy", "searched": {"PET-MAD": {"starts": 84, "forms": 52, "paths": 97}, "r²SCAN": {"forms": 13, "paths": 7, "further_tops_looked_at": 5}}, "forms": [{"form": "A", "Si": {"height_A": -1.01, "neighbours_A": {"Ta": [2.72, 2.75, 2.77], "Al": [2.79, 2.82, 3.02, 3.08, 3.1], "Sc": [2.83, 2.84, 2.95]}, "next_atom_beyond_those_A": 3.66, "Voronoi_volume_A3": 17.9, "from_the_nearest_Al_site_A": 0.15}, "emptiest_Al_site_before_it_was_emptied": {"height_A": -3.64, "neighbours_A": {"Sc": [2.84, 2.88, 2.89, 2.89], "Al": [2.86, 2.86, 2.89, 2.89, 2.92, 2.92, 3.02, 3.02]}, "next_atom_beyond_those_A": 4.08, "Voronoi_volume_A3": 17.3}, "nearest_atom_to_that_site_now_A": 2.74, "Si_to_that_A": 3.16, "over_the_lowest_form_eV": {"r²SCAN": 0.0}}, {"form": "B", "Si": {"height_A": -1.01, "neighbours_A": {"Ta": [2.72, 2.75, 2.77], "Al": [2.79, 2.82, 3.03, 3.08, 3.1], "Sc": [2.83, 2.84, 2.95]}, "next_atom_beyond_those_A": 3.66, "Voronoi_volume_A3": 17.9, "from_the_nearest_Al_site_A": 0.15}, "emptiest_Al_site_before_it_was_emptied": {"height_A": -3.64, "neighbours_A": {"Sc": [2.84, 2.88, 2.89, 2.89], "Al": [2.86, 2.86, 2.89, 2.89, 2.92, 2.92, 3.02, 3.02]}, "next_atom_beyond_those_A": 4.08, "Voronoi_volume_A3": 17.3}, "nearest_atom_to_that_site_now_A": 2.73, "Si_to_that_A": 3.16, "over_the_lowest_form_eV": {"r²SCAN": 0.0}}, {"form": "C", "Si": {"height_A": -3.68, "neighbours_A": {"Sc": [2.76, 2.79, 2.82, 2.83], "Al": [2.84, 2.85, 2.87, 2.89, 2.95, 3.04, 3.09]}, "next_atom_beyond_those_A": 4.04, "Voronoi_volume_A3": 18.1, "from_the_nearest_Al_site_A": 0.05}, "emptiest_Al_site_before_it_was_emptied": {"height_A": -3.64, "neighbours_A": {"Sc": [2.84, 2.88, 2.89, 2.89], "Al": [2.86, 2.86, 2.89, 2.89, 2.92, 2.92, 3.02, 3.02]}, "next_atom_beyond_those_A": 4.08, "Voronoi_volume_A3": 17.3}, "nearest_atom_to_that_site_now_A": 2.73, "Si_to_that_A": 2.94, "over_the_lowest_form_eV": {"r²SCAN": 0.11}}, {"form": "D", "Si": {"height_A": -3.68, "neighbours_A": {"Sc": [2.76, 2.8, 2.82, 2.84], "Al": [2.84, 2.85, 2.87, 2.89, 2.96, 3.04, 3.09]}, "next_atom_beyond_those_A": 4.04, "Voronoi_volume_A3": 18.1, "from_the_nearest_Al_site_A": 0.05}, "emptiest_Al_site_before_it_was_emptied": {"height_A": -3.64, "neighbours_A": {"Sc": [2.84, 2.88, 2.89, 2.89], "Al": [2.86, 2.86, 2.89, 2.89, 2.92, 2.92, 3.02, 3.02]}, "next_atom_beyond_those_A": 4.08, "Voronoi_volume_A3": 17.3}, "nearest_atom_to_that_site_now_A": 2.73, "Si_to_that_A": 2.94, "over_the_lowest_form_eV": {"r²SCAN": 0.12}}], "main_hops": [{"hop": 1, "between_forms": ["one that isn't listed", "one that isn't listed"], "atoms_that_move_A": [["Al", 2.99]], "Al_at_the_top": {"height_A": -4.02, "neighbours_A": {"Al": [2.52, 2.56, 2.85, 2.86], "Sc": [2.76, 2.82]}, "next_atom_beyond_those_A": 3.61, "Voronoi_volume_A3": 21.8}, "top_over_the_lowest_form_eV": {"r²SCAN": 1.24}}, {"hop": 2, "between_forms": ["one that isn't listed", "one that isn't listed"], "atoms_that_move_A": [["Al", 2.98]], "Al_at_the_top": {"height_A": -4.03, "neighbours_A": {"Al": [2.53, 2.55, 2.84, 2.84], "Sc": [2.76, 2.82]}, "next_atom_beyond_those_A": 3.59, "Voronoi_volume_A3": 21.8}, "top_over_the_lowest_form_eV": {"r²SCAN": 1.24}}, {"hop": 3, "between_forms": ["one that isn't listed", "one that isn't listed"], "atoms_that_move_A": [["Al", 2.97]], "Al_at_the_top": {"height_A": -4.02, "neighbours_A": {"Al": [2.53, 2.55, 2.83, 2.85], "Sc": [2.76, 2.82]}, "next_atom_beyond_those_A": 3.58, "Voronoi_volume_A3": 21.8}, "top_over_the_lowest_form_eV": {"r²SCAN": 1.24}}, {"hop": 4, "between_forms": ["C", "D"], "atoms_that_move_A": [["Si", 2.96]], "Si_at_the_top": {"height_A": -4.03, "neighbours_A": {"Al": [2.46, 2.5, 2.8, 2.81], "Sc": [2.67, 2.74]}, "next_atom_beyond_those_A": 3.63, "Voronoi_volume_A3": 21.0}, "top_over_its_two_ends_eV": {"r²SCAN": [1.18, 1.18]}, "top_over_the_lowest_form_eV": {"r²SCAN": 1.29}}], "lowest_route_along_[10-1]": {"hops_in_a_repeat": 17, "repeat_A": {"[10-1]": 5.78, "[-12-1]": 0.0}, "highest_hop": 4, "migration_barrier_eV": {"r²SCAN": 1.29, "PBEsol": 1.32, "RPBE": 1.15}}, "lowest_route_along_[-12-1]": {"hops_in_a_repeat": 17, "repeat_A": {"[10-1]": 2.89, "[-12-1]": 5.0}, "highest_hop": 4, "migration_barrier_eV": {"r²SCAN": 1.29, "PBEsol": 1.32, "RPBE": 1.15}}}], "result": {"in the perfect crystal": {"migration_barrier_eV": {"r²SCAN": 1.17, "PBEsol": 1.06, "RPBE": 0.99}}, "along [10-1]": {"migration_barrier_eV": {"r²SCAN": 1.29, "PBEsol": 1.32, "RPBE": 1.15}}, "along [-12-1]": {"migration_barrier_eV": {"r²SCAN": 1.29, "PBEsol": 1.32, "RPBE": 1.15}}, "segregation_energy_eV_negative_if_bound": {"r²SCAN": -0.06, "PBEsol": -0.02, "RPBE": 0.0}, "easiest_top_over_the_lowest_state_in_the_perfect_crystal_eV": {"r²SCAN": 1.23, "PBEsol": 1.29, "RPBE": 1.15}, "easiest_direction_less_the_perfect_crystal_eV": {"r²SCAN": 0.12, "PBEsol": 0.26, "RPBE": 0.16}, "agreement": "The methods agree on the sign. In r²SCAN, PBEsol and RPBE the migration barrier is higher along the interface. They span 0.14 eV, or 54% of the largest.", "with_the_segregation_energy_counted": {"about": "That difference plus the segregation energy is the change in the activation energy of the flux that this defect carries, while it's dilute and in equilibrium with the perfect crystal. A strongly bound one soon fills its sites, and then gains less. Another defect may carry more.", "easiest_direction_less_the_perfect_crystal_eV": {"r²SCAN": 0.06, "PBEsol": 0.24, "RPBE": 0.16}, "agreement": "The methods agree on the sign. In r²SCAN, PBEsol and RPBE that flux has a higher activation energy along the interface. They span 0.18 eV, or 75% of the largest."}, "log10_rates": {"about": "The common logarithm of (kT/h) exp(−E/kT), per second, with that migration barrier as E. The prefactor is assumed, and entropies and correlation are left out, so it may be off by a few powers of ten. It's for a defect that is already there.", "at_100_C": {"easiest direction": {"r²SCAN": -4.5, "PBEsol": -4.9, "RPBE": -2.6, "spread": 2.3}, "perfect crystal": {"r²SCAN": -2.9, "PBEsol": -1.4, "RPBE": -0.5, "spread": 2.4}}, "at_400_C": {"easiest direction": {"r²SCAN": 3.5, "PBEsol": 3.3, "RPBE": 4.5, "spread": 1.2}, "perfect crystal": {"r²SCAN": 4.4, "PBEsol": 5.2, "RPBE": 5.7, "spread": 1.3}}}}, "structures": {"of": "Si in place of Al, with one Al vacancy, at the interface, relaxed in r²SCAN", "cell_A": [[8.6688, 5.0049, 0.0], [-8.6688, 5.0049, 0.0], [-2.8896, 1.6683, 25.4146]], "interface_at_z_A": 12.71, "symbols": "Sc N N N N Ta Ta Ta Ta Sc N N N N Ta Ta Ta Ta Sc N N N N Ta Ta Ta Ta Al Al Al Al Al Al Al Al Al Sc Sc Sc Sc Sc Ta Ta Ta Ta N N N N Ta Ta Ta Ta N N N N Ta Ta Ta Ta Sc Sc Sc Sc Sc Ta Ta Ta Ta N N N N Ta Ta Ta Ta N N N N Ta Ta Ta Ta Sc Sc Sc Sc Sc Ta Ta Ta Ta N N N N Ta Ta Ta Ta N N N N Ta Ta Ta Ta Al Al Al Al Al Al Al Al Al Al Al Al Al Al Al Al Al Al Al Al Al Al Al Al Al Al Al Al Al Al Al Al Al Al Al Al Al Al Al Al Al Al Al Si", "lowest_form_A": [[1.45, 2.5, 25.11], [1.45, 2.5, 21.14], [-2.9, 5.01, 21.14], [-1.44, 2.5, 21.14], [0.01, 5.01, 21.14], [-0.0, 3.34, 22.6], [-4.33, 5.84, 22.64], [-2.89, 3.34, 22.6], [-1.44, 5.84, 22.6], [-1.44, 7.51, 25.11], [-1.44, 7.51, 21.14], [-5.78, 10.02, 21.14], [-4.33, 7.5, 21.14], [-2.88, 10.02, 21.14], [-2.89, 8.35, 22.6], [-7.22, 10.85, 22.64], [-5.78, 8.35, 22.6], [-4.33, 10.84, 22.6], [4.34, 7.51, 25.11], [4.34, 7.51, 21.14], [-0.0, 10.02, 21.14], [1.45, 7.5, 21.14], [2.9, 10.02, 21.14], [2.89, 8.35, 22.6], [-1.44, 10.85, 22.64], [0.0, 8.35, 22.6], [1.45, 10.84, 22.6], [-2.83, 4.97, 24.92], [-1.44, 2.57, 24.92], [-0.06, 4.97, 24.92], [-5.72, 9.98, 24.92], [-4.33, 7.58, 24.92], [-2.94, 9.98, 24.92], [0.06, 9.98, 24.92], [1.45, 7.58, 24.92], [2.84, 9.98, 24.92], [-1.46, 4.18, 1.96], [1.42, 2.52, 4.35], [4.32, 0.86, 6.72], [-1.47, 4.15, 9.17], [1.4, 2.51, 11.35], [0.01, 3.34, 13.91], [-4.32, 5.84, 13.83], [-2.88, 3.34, 13.91], [-1.44, 5.84, 13.91], [1.45, 2.5, 15.37], [-2.88, 5.01, 15.36], [-1.44, 2.5, 15.36], [0.01, 5.01, 15.36], [0.01, 3.34, 16.8], [-4.33, 5.84, 16.79], [-2.88, 3.34, 16.8], [-1.44, 5.84, 16.8], [1.45, 2.5, 18.25], [-2.89, 5.01, 18.25], [-1.44, 2.5, 18.25], [0.01, 5.01, 18.25], [0.0, 3.34, 19.7], [-4.33, 5.84, 19.71], [-2.89, 3.34, 19.7], [-1.44, 5.84, 19.7], [-4.35, 9.18, 1.96], [-1.47, 7.52, 4.35], [1.42, 5.84, 6.72], [-4.36, 9.19, 9.11], [-1.44, 7.52, 11.35], [-2.88, 8.34, 13.91], [-7.22, 10.85, 13.83], [-5.77, 8.34, 13.91], [-4.33, 10.85, 13.91], [-1.44, 7.51, 15.37], [-5.78, 10.01, 15.36], [-4.33, 7.5, 15.36], [-2.88, 10.02, 15.35], [-2.88, 8.34, 16.8], [-7.22, 10.85, 16.79], [-5.77, 8.34, 16.8], [-4.33, 10.85, 16.8], [-1.44, 7.51, 18.25], [-5.78, 10.01, 18.25], [-4.33, 7.51, 18.25], [-2.88, 10.01, 18.25], [-2.89, 8.34, 19.7], [-7.22, 10.85, 19.71], [-5.78, 8.34, 19.7], [-4.33, 10.85, 19.7], [1.43, 9.18, 1.96], [4.31, 7.52, 4.35], [7.2, 5.85, 6.72], [1.41, 9.2, 9.11], [4.45, 7.49, 11.3], [2.91, 8.34, 13.9], [-1.44, 10.85, 13.82], [0.01, 8.34, 13.91], [1.46, 10.84, 13.92], [4.34, 7.51, 15.37], [0.0, 10.01, 15.35], [1.46, 7.51, 15.35], [2.9, 10.01, 15.36], [2.9, 8.34, 16.8], [-1.44, 10.85, 16.79], [0.01, 8.34, 16.8], [1.45, 10.85, 16.8], [4.34, 7.51, 18.25], [0.0, 10.01, 18.25], [1.45, 7.51, 18.25], [2.9, 10.01, 18.25], [2.89, 8.34, 19.7], [-1.44, 10.85, 19.7], [0.0, 8.34, 19.7], [1.45, 10.85, 19.7], [2.86, 1.69, 1.98], [1.43, 4.16, 1.99], [0.0, 1.69, 1.99], [-2.9, 5.01, 4.38], [-1.47, 2.52, 4.36], [-0.02, 5.01, 4.37], [-0.06, 3.34, 6.75], [1.42, 0.85, 6.72], [2.86, 3.35, 6.73], [2.88, 1.66, 9.08], [1.41, 4.2, 9.09], [-0.06, 1.65, 9.08], [-2.87, 5.03, 11.57], [-0.0, 5.03, 11.57], [-0.03, 6.69, 1.99], [-1.46, 9.16, 1.99], [-2.88, 6.69, 1.99], [-5.79, 10.02, 4.38], [-4.36, 7.53, 4.36], [-2.91, 10.02, 4.36], [-2.92, 8.39, 6.75], [-1.47, 5.84, 6.74], [-0.03, 8.36, 6.72], [0.0, 6.68, 9.07], [-1.48, 9.26, 9.11], [-2.92, 6.68, 9.08], [-5.74, 10.01, 11.56], [-4.34, 7.53, 11.58], [-2.91, 9.94, 11.59], [5.75, 6.69, 1.99], [4.32, 9.16, 1.99], [2.9, 6.69, 2.0], [-0.01, 10.02, 4.36], [1.42, 7.53, 4.36], [2.86, 10.02, 4.36], [2.84, 8.37, 6.71], [4.31, 5.87, 6.75], [5.74, 8.34, 6.77], [4.3, 9.22, 9.07], [2.85, 6.69, 9.07], [0.05, 9.98, 11.58], [1.48, 7.55, 11.58], [2.87, 9.99, 11.57], [-1.41, 2.62, 11.7]], "top_of_the_easiest_route_A": [[1.45, 2.5, 25.11], [1.45, 2.5, 21.14], [-2.9, 5.01, 21.14], [-1.44, 2.5, 21.14], [0.01, 5.01, 21.14], [-0.0, 3.34, 22.6], [-4.33, 5.84, 22.64], [-2.89, 3.34, 22.6], [-1.44, 5.84, 22.6], [-1.44, 7.51, 25.11], [-1.44, 7.51, 21.14], [-5.78, 10.02, 21.14], [-4.33, 7.5, 21.14], [-2.88, 10.02, 21.14], [-2.89, 8.35, 22.6], [-7.22, 10.85, 22.64], [-5.78, 8.35, 22.6], [-4.33, 10.84, 22.6], [4.34, 7.51, 25.11], [4.34, 7.51, 21.14], [-0.0, 10.02, 21.14], [1.45, 7.5, 21.14], [2.9, 10.02, 21.14], [2.89, 8.35, 22.6], [-1.44, 10.85, 22.64], [0.0, 8.35, 22.6], [1.45, 10.84, 22.6], [-2.83, 4.97, 24.92], [-1.44, 2.57, 24.92], [-0.06, 4.97, 24.92], [-5.72, 9.98, 24.92], [-4.33, 7.58, 24.92], [-2.94, 9.98, 24.92], [0.06, 9.98, 24.92], [1.45, 7.58, 24.92], [2.84, 9.98, 24.92], [-1.45, 4.16, 1.96], [1.43, 2.49, 4.29], [4.31, 0.84, 6.73], [-1.41, 4.16, 9.1], [1.46, 2.51, 11.29], [0.01, 3.34, 13.92], [-4.33, 5.85, 13.83], [-2.88, 3.35, 13.91], [-1.44, 5.85, 13.92], [1.46, 2.51, 15.38], [-2.89, 5.01, 15.36], [-1.44, 2.5, 15.36], [0.01, 5.01, 15.36], [0.01, 3.34, 16.8], [-4.33, 5.84, 16.79], [-2.88, 3.34, 16.8], [-1.44, 5.84, 16.8], [1.45, 2.51, 18.25], [-2.89, 5.01, 18.25], [-1.44, 2.5, 18.25], [0.01, 5.01, 18.25], [0.0, 3.34, 19.7], [-4.33, 5.84, 19.71], [-2.89, 3.34, 19.7], [-1.44, 5.84, 19.7], [-4.35, 9.17, 1.95], [-1.46, 7.49, 4.34], [1.44, 5.82, 6.73], [-4.4, 9.14, 9.09], [-1.45, 7.51, 11.36], [-2.88, 8.35, 13.92], [-7.22, 10.85, 13.83], [-5.77, 8.35, 13.92], [-4.32, 10.85, 13.92], [-1.44, 7.52, 15.38], [-5.78, 10.02, 15.36], [-4.33, 7.51, 15.36], [-2.88, 10.02, 15.36], [-2.88, 8.35, 16.8], [-7.22, 10.85, 16.79], [-5.77, 8.35, 16.8], [-4.33, 10.85, 16.8], [-1.44, 7.51, 18.25], [-5.78, 10.02, 18.25], [-4.33, 7.51, 18.25], [-2.88, 10.02, 18.25], [-2.89, 8.35, 19.7], [-7.22, 10.85, 19.71], [-5.78, 8.35, 19.7], [-4.33, 10.85, 19.7], [1.44, 9.18, 1.95], [4.32, 7.51, 4.34], [7.17, 5.81, 6.69], [1.45, 9.22, 9.1], [4.33, 7.51, 11.36], [2.9, 8.35, 13.92], [-1.43, 10.85, 13.83], [0.01, 8.35, 13.91], [1.45, 10.86, 13.92], [4.34, 7.52, 15.38], [0.0, 10.02, 15.36], [1.45, 7.51, 15.36], [2.9, 10.02, 15.36], [2.9, 8.35, 16.8], [-1.44, 10.85, 16.79], [0.01, 8.35, 16.8], [1.45, 10.85, 16.8], [4.34, 7.51, 18.25], [0.0, 10.02, 18.25], [1.45, 7.51, 18.25], [2.9, 10.02, 18.25], [2.89, 8.35, 19.7], [-1.44, 10.85, 19.71], [0.0, 8.35, 19.7], [1.45, 10.85, 19.7], [2.86, 1.67, 1.97], [1.43, 4.15, 1.97], [0.01, 1.68, 1.97], [-2.89, 5.0, 4.36], [-1.47, 2.49, 4.34], [-0.02, 4.99, 4.36], [-0.0, 3.29, 6.7], [1.4, 0.86, 6.7], [2.97, 3.39, 6.54], [-0.21, 1.55, 9.13], [-2.86, 5.0, 11.58], [-1.43, 2.56, 11.58], [-0.04, 5.01, 11.6], [-0.02, 6.68, 1.98], [-1.46, 9.15, 1.98], [-2.87, 6.68, 1.98], [-5.81, 10.03, 4.32], [-4.33, 7.47, 4.32], [-2.93, 9.99, 4.36], [-2.9, 8.31, 6.73], [-1.44, 5.82, 6.74], [0.0, 8.33, 6.72], [0.02, 6.66, 9.08], [-1.47, 9.12, 9.04], [-2.95, 6.63, 9.1], [-5.72, 10.01, 11.6], [-4.31, 7.56, 11.6], [-2.91, 10.0, 11.57], [5.75, 6.68, 1.98], [4.33, 9.15, 1.99], [2.9, 6.69, 1.98], [-0.02, 10.0, 4.34], [1.43, 7.51, 4.36], [2.87, 10.0, 4.36], [2.87, 8.36, 6.75], [4.3, 5.84, 6.73], [5.77, 8.35, 6.72], [5.72, 6.68, 9.04], [4.33, 9.2, 9.08], [2.82, 6.65, 9.1], [0.05, 10.0, 11.58], [1.45, 7.54, 11.58], [2.88, 9.98, 11.6], [1.92, 2.78, 8.68]]}, "run_times": ["search for forms and paths on the learned potential PET-MAD (155 atoms): 524 s on 16 vCPUs (AMD EPYC).", "r²SCAN relaxations of forms, paths and saddles in the DFT code, 9 runs (155 atoms): 9 to 77 s each on one H100.", "force constants on the learned potential PET-MAD, from which DFT's optimiser starts, 6 runs (155 atoms): 66 to 194 s each on 8 vCPUs (AMD EPYC, Intel Xeon).", "search for forms and paths on the learned potential PET-MAD, 10 runs (107 to 155 atoms): 3 to 298 s each on 8 vCPUs (AMD EPYC, Intel Xeon).", "r²SCAN single point, with a search for lower electronic states, in the DFT code, 9 runs (155 to 156 atoms): 46 to 53 s each on one H100.", "PBEsol stresses of the perfect crystal, for its lattice, in the DFT code (4 atoms): 5 s on 16 vCPUs (AMD EPYC).", "PBEsol single point, with a search for lower electronic states, in the DFT code, 4 runs (155 atoms): 27 to 34 s each on one H100.", "RPBE stresses of the perfect crystal, for its lattice, in the DFT code (4 atoms): 5 s on 16 vCPUs (AMD EPYC).", "RPBE single point, with a search for lower electronic states, in the DFT code, 5 runs (155 to 156 atoms): 25 to 33 s each on one H100.", "PBEsol single point, with a search for lower electronic states, in the DFT code (156 atoms): 24 s on one H200.", "r²SCAN relaxations of forms, paths and saddles in the DFT code, 9 runs (107 atoms): 156 to 337 s each on 8 vCPUs (AMD EPYC 9755, Intel Xeon 6975P-C).", "r²SCAN single point, with a search for lower electronic states, in the DFT code, 7 runs (107 to 108 atoms): 358 to 466 s each on 8 vCPUs (AMD EPYC, AMD EPYC 9755).", "PBEsol single point, with a search for lower electronic states, in the DFT code, 3 runs (107 to 108 atoms): 115 to 141 s each on 8 vCPUs (AMD EPYC, AMD EPYC 9755, Intel Xeon 6975P-C).", "RPBE single point, with a search for lower electronic states, in the DFT code, 3 runs (107 to 108 atoms): 118 to 180 s each on 8 vCPUs (AMD EPYC, AMD EPYC 9755)."]}